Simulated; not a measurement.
{"what": "One Xe atom of 25 eV hits bare Si(100), with buckled dimers (p(2×2)), after adding 10.2 Cl per nm², along the normal, as an ion from a plasma would", "aimed_at": "point 1 of an evenly scattered sequence", "series": "Other records change one of the energy, the projectile, the angle, the aim and the surface.", "method": "Born–Oppenheimer dynamics on r²SCAN forces from plane-wave PAW DFT in VASP, at a cutoff of 400 eV, with the PAW files Si_GW, H_GW, Cl_h and Xe_GW, the Γ point, Gaussian smearing of 0.08 eV and no dipole correction. Our script moved the atoms by velocity Verlet, with a varying time step. The slab was relaxed in r²SCAN, to forces of 0.03 eV/Å, and starts at rest, with no thermal or zero-point motion. The Xe arrives as a neutral atom with 25 eV far from the surface, and stands for an ion that has been neutralised on its way in. The atoms at the slab's back are on weak springs, with friction and a mass of at least 16 daltons, so that they take up the shock as a deep solid would. Atoms over 6.1 Å to the side of the first contact have a weaker friction, which takes up what would have spread sideways, unless the projectile has touched them or they're off their sites. Spin-polarised states are tried as atoms come loose. They're also tried every 70 steps while a bond is broken. From 604 fs on, up to 32 more trials come every four steps while a recoil of B, C, N, O, S, Se, Mo or W that has been torn from its bonds has no moment, or has come back with a high spin (when a lower one is tried), and up to 20 of them every ten steps while a bond is broken and there's no spin. A torn recoil counts as loose. If a trial's state is lower, and the atom or group that gains the moment is loose, that gets the difference back as motion, having been pulled back by too high a state. Otherwise the difference is lost. Whatever comes clear of the slab is taken out of the cell, and its energy is corrected for the rest of its way by calculating it and the slab apart. The run ends 60 fs after the last atom had 1 eV or was on its way out, or at a limit of time or steps. It goes on for up to 510 fs after the hardest collision while a halogen, or a projectile heavier than He, is driven in and most of the energy is potential, since it may then rebound. If a bond has changed, an atom other than H is over 2 Å from its place, or the slab has gained or lost an atom, it's then relaxed with its back held, which is a sudden quench. Any fall to another spin state that VASP made by itself, between trials, counts in the total's error.", "surface": "The slab was cut from the bulk crystal, with 7 atomic layers and an H-capped back. The lowest 2 layers and their H are held. The p(2×2) buckling stands in for the real face's closely related c(4×2). The modified layer is the lowest of 11,095 structures that a search on learned potentials tried, of which r²SCAN+rVV10 in our DFT code relaxed and ranked the best. It needn't be the form that a plasma leaves. For this impact it was repeated sideways, to 2 times the area and thickened by 2.7 Å of its crystal. The cell is Si₁₄₄Cl₂₄H₃₂, over 236 Å², and 15.7 Å thick. Here only 64 atoms count as its back, and the rest are free. Before the impact, as judged by distance, 24 of the cell's 24 Cl atoms are already bonded to the host (as 14 SiCl, 2 SiCl₂ and 2 SiCl₃).", "known_errors": "This is one trajectory, and no yield or mean. The first collision changes smoothly with the aim and the energy, but what leaves and what damage stays can change wholly with a shift of a few tenths of an Å, as a real surface's vibrations would bring. The surface is undamaged, where one under a plasma is soon disordered. The electrons stay in their ground state, so an ion's neutralisation energy and any heating of the electrons are left out. Along the part of its path that lies no more than 1 Å outside the slab, Lindhard and Scharff's formula puts the projectile's loss to them at 2.2 eV (9% of its energy), which is only a rough guide for so slow an atom. The usual cells' sizes and frictions were tested with the learned potential NEP89 and a ZBL repulsion, on 780 impacts of Ar at 25 to 75 eV on 13 surfaces, against cells of about 800 to 1,500 atoms, which for the amorphous ones were wider but no deeper. The projectile's fate was the same in 97%, and the energy that it kept differed by a mean 0.4% of the impact's. Where either cell lost an atom off its top, both lost as many in about 70%. The counts of broken bonds differed by 28% of their mean. This sort of impact hasn't been checked against measurements.", "depths": "Depths count down from the host's top, which is the highest atom of its own elements in the slab at rest, outside any loose molecule, and are negative above that. Bonds are judged by distance.", "first_atoms_near_the_line_of_flight_in_r²SCAN": [{"atom": "Cl", "depth_Å": 0.66, "off_the_line_by_Å": 1.55, "bonded_to": "1 Si", "its_shortest_bond_Å": 2.07, "Bader_charge_e": -0.73}, {"atom": "Cl", "depth_Å": 1.95, "off_the_line_by_Å": 1.81, "bonded_to": "1 Si", "its_shortest_bond_Å": 2.07, "Bader_charge_e": -0.75}, {"atom": "Si", "depth_Å": 4.05, "off_the_line_by_Å": 0.89, "bonded_to": "4 Si", "its_shortest_bond_Å": 2.36}, {"atom": "Si", "depth_Å": 5.31, "off_the_line_by_Å": 1.6, "bonded_to": "4 Si", "its_shortest_bond_Å": 2.39}], "outcome_in_r²SCAN": "The Xe is reflected, and keeps 3.78 eV (15.1% of its energy). Nothing else leaves within 661 fs. Once relaxed, atoms of the slab that have moved by over 1 Å: 1 Si and 6 Cl (the deepest began 3.0 Å beneath the host's top), of which 2 took a like atom's place (1 with no change of bonds, as when a group turns). The furthest move is 3.09 Å. Bonds between its remaining atoms that are broken: 3 Si–Cl and 2 Si–Si. New ones: 3 Si–Cl and 2 Si–Si (2.06 to 2.36 Å).", "the_trajectory_in_r²SCAN": {"fs": 661, "steps": 228, "the_projectile's_greatest_depth_Å": 3.34, "its_closest_approaches_Å": {"Cl": 2.29, "Si": 2.52}, "falls_to_a_lower_electronic_state": ["0.01 eV at 190 fs"], "what_came_clear": [{"what": "Xe", "through": "the top", "clear_after_fs": 601, "kinetic_energy_far_away_eV": 3.78, "degrees_from_the_normal": 27, "turned_by_degrees": 153, "cost_of_the_rest_of_its_way_when_taken_out_eV": 0.03}], "greatest_kinetic_energy_of_one_of_the_slab's_atoms_eV": {"Si": {"in_the_trajectory": 1.41, "from_a_head-on_collision_of_two_free_atoms": 14.52}, "Cl": {"in_the_trajectory": 4.5, "from_a_head-on_collision_of_two_free_atoms": 16.74}}, "where_the_energy_is_at_the_end_eV": {"the_motion_of_all_that_left": 3.78, "the_motion_of_all_that_stayed": 4.04, "potential_energy": 7.94, "taken_up_by_friction": 9.04, "lost_in_changes_of_electronic_state": 0.01, "lost_by_the_total's_error": 0.18}, "some_steps": {"columns": ["fs", "the projectile's depth, Å", "its kinetic energy, eV", "its nearest atom, Å", "the slab's kinetic energy, eV", "the potential energy, eV"], "rows": [[1.3, -3.1, 25.03, "Cl 4.08", 0.0, -0.03], [11.6, -2.48, 24.97, "Cl 3.51", 0.0, 0.02], [22.3, -1.83, 24.53, "Cl 2.95", 0.01, 0.44], [33.3, -1.18, 22.67, "Cl 2.48", 0.19, 2.11], [44.9, -0.54, 18.66, "Cl 2.29", 1.86, 4.46], [57.9, 0.09, 15.22, "Cl 2.58", 5.34, 4.38], [74.1, 0.77, 11.09, "Cl 2.37", 6.88, 6.96], [159.6, 3.05, 2.7, "Si 2.69", 6.39, 15.47], [321.6, 2.45, 2.14, "Cl 2.92", 6.94, 12.98], [474.6, -0.17, 3.52, "Cl 3.31", 6.51, 9.15], [582.6, -2.44, 3.82, "Cl 4.16", 5.17, 8.07], [624.6, null, null, null, 4.95, 7.6]]}}, "the_hardest_collision": {"about": "The step with the greatest force on the projectile, before anything had left. Its potential energy counts from the slab at rest and the projectile far away, and is a single point in each method on r²SCAN's structures. ", "fs": 44.9, "depth_Å": -0.54, "nearest_atom": "Cl", "distance_Å": 2.29, "r²SCAN_force_eV_per_Å": 10.9, "the_projectile's_kinetic_energy_eV": 18.66, "potential_energy_eV": {"r²SCAN": 4.46, "r²SCAN+rVV10": 4.24, "PBEsol": 3.94, "RPBE": 4.86}, "the_methods'_spread": "0.92 eV, which is 4% of the impact's energy"}, "afterwards": {"about": "The slab was relaxed in r²SCAN to forces of 0.05 eV/Å, which can leave a few tenths of an eV of strain. The lasting energy is that of this slab, and of each atom or group that was taken out, relaxed and at rest, over the untouched slab's and the free projectile's. The other methods' are single points on r²SCAN's structures. One k-point couples the damage to its periodic images, so each method's value includes +0.12 eV, by which a shifted 2×2 mesh changes r²SCAN's on the same structures.", "lasting_energy_eV (negative is downhill)": {"r²SCAN": 3.05, "r²SCAN+rVV10": 3.01, "PBEsol": 2.85, "RPBE": 3.16}, "methods_on_its_sign": "they agree", "starting_places_with_no_like_atom_within_1_Å": "1 Si and 4 Cl", "the_furthest_moves_of_over_1_Å": ["Cl from 4.07 -2.50 -1.21 to 1.69 -0.65 -1.87", "Cl from 1.78 -0.35 -1.95 to 3.70 2.06 -2.18", "Cl from 6.42 -3.97 -3.03 to 4.39 -2.47 -1.43", "Cl from -0.94 1.24 -0.66 to -1.83 2.66 -1.42", "Si from -0.50 2.03 -2.52 to 0.57 2.37 -3.81", "Cl from 2.74 1.81 0.64 to 1.31 1.75 0.59", "Cl from -2.87 4.34 -1.24 to -3.42 5.45 -1.79"]}, "starting_structure": {"about": "36 atoms at and beneath the first contact, relaxed in r²SCAN. All places are in Cartesian Å, with x and y from the aim, and z from the host's top. The line of flight crosses x = y = 0 at z = 3.02.", "cell": [[10.872, 10.872, 0.0], [-10.872, 10.872, 0.0], [0.0, 0.0, 29.7]], "r²SCAN_gap_on_these_k-points_eV": 1.4, "atoms": ["Cl 0.24 3.94 1.03", "Cl 2.74 1.81 0.64", "Cl 3.25 5.06 0.57", "Cl 3.25 -5.81 0.57", "Si 1.97 3.58 0.00", "Cl -0.94 1.24 -0.66", "Cl 0.06 -4.04 -1.08", "Cl -5.04 1.19 -1.07", "Cl 5.84 1.19 -1.07", "Cl -2.55 -1.71 -1.09", "Cl 4.07 -2.50 -1.21", "Cl -2.87 4.34 -1.24", "Cl 1.78 -0.35 -1.95", "Si 1.36 3.57 -2.31", "Cl 4.43 4.72 -2.42", "Si -0.50 2.03 -2.52", "Si 3.10 -1.69 -2.82", "Si 0.64 -4.97 -2.83", "Si 0.64 5.90 -2.83", "Si -2.72 -0.93 -2.99", "Si -4.56 0.63 -3.00", "Si 6.31 0.63 -3.00", "Si -2.21 3.56 -3.03", "Cl -4.46 -3.97 -3.03", "Si -0.88 0.11 -4.05", "Si 1.77 -3.18 -4.06", "Si 4.52 -0.34 -4.17", "Si -1.02 5.17 -4.27", "Si -3.75 2.41 -4.30", "Si -3.49 -2.71 -4.34", "Si 2.30 3.06 -4.39", "Si 0.44 -1.54 -5.31", "Si 3.22 1.15 -5.47", "Si -2.27 1.17 -5.64", "Si 0.45 3.90 -5.65", "Si 1.80 -0.23 -6.77"]}, "run_times": ["r²SCAN relaxation in VASP (200 atoms): 1,520 s on 32 vCPUs (AMD EPYC).", "single points of a free atom or molecule in VASP, in several spin states (r²SCAN) (1 atoms): 139 s on 16 vCPUs (AMD EPYC).", "a leg of a r²SCAN trajectory in VASP, 8 runs (201 atoms): 5,360 to 7,846 s each on 32 vCPUs (AMD EPYC, Intel Xeon).", "single points in VASP (r²SCAN, r²SCAN+rVV10, PBEsol, RPBE), 3 runs (200 to 201 atoms): 495 to 1,174 s each on 32 vCPUs (AMD EPYC).", "single points of a free atom or molecule in VASP, in several spin states (r²SCAN, r²SCAN+rVV10, PBEsol, RPBE) (1 atoms): 111 s on 16 vCPUs (AMD EPYC).", "r²SCAN relaxation in VASP, after an impact (200 atoms): 4,923 s on 32 vCPUs (Intel Xeon).", "single point in VASP (r²SCAN), 2 runs (200 atoms): 723 to 1,501 s each on 32 vCPUs (Intel Xeon).", "r²SCAN single point in VASP, with Bader's charges by critic2 (200 atoms): 354 s on 32 vCPUs (Intel Xeon)."]}